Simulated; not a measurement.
{"subject": "Diffusion of Cu along the (21-31) twin boundary of Ru (hcp)", "series": ["Solutes and the host's own atoms diffusing along the (21-31) twin boundary of Ru (hcp), in which the moving element changes", "Diffusion of Cu along grain boundaries of Ru (hcp), in which the boundary changes", "Diffusion of Cu along the (21-31) twin boundary of metals, in which the host changes"], "method": "Plane-wave PAW r²SCAN, at a cutoff of 450 eV, with no spin–orbit coupling, zero-point energy, tunnelling or entropy. The periodic cell has 168 sites and one defect, 8.9 Å from its images. Its size is fixed, as are the atoms at its second boundary, 12.4 Å away. The perfect crystal's cell has 96 sites, and meshes that are about as dense. A learned potential proposed the defect's forms and the hops between them, some of several atoms at once, within about 4.5 Å of the boundary. An optimiser of ours then relaxed on r²SCAN's forces the forms that might be lowest, and the forms and saddles of the lowest routes, aiming at 0.03 eV/Å, on 4 k-points and with a Gaussian smearing of 0.25 eV. Those runs had no spin. It passed by those of the host's hops that the potential, corrected by the case's DFT results, put about 0.3 eV or more under their route's top. Each relaxed hop was traced from end to end, in steps that move no atom by more than about 1 Å, so a short one may have no points but its ends and its top. No frequencies were calculated. Each energy is a single point on 25 k-points, with a search for lower electronic states, extrapolated from a smearing of 0.15 eV. There the program solves a few k-points and interpolates to the rest, and the search's trials take a coarser mesh. The other methods are such single points on r²SCAN's deciding structures, on 25 k-points, scaled to their own volume of Ru: PBEsol (360 eV, lengths × 0.9954) and RPBE (360 eV, lengths × 1.0116). Lengths, charges and moments are r²SCAN's. A route is a chain of hops that carries Cu on without end, at least partly along the named direction, and its migration barrier is its highest point over that defect's lowest form. A guest and its vacancy or extra atom travel together, within about half the cell's width, so routes on which they part are left out. Each activation energy counts from the lowest state in its own cell, so where the boundary binds the mover it can have a higher one than the crystal and still carry more. An activation energy adds the cost of forming that defect from the lowest state of Cu in the same cell, with the host's atoms taken from or given to the perfect crystal.", "known_errors": "In random cases without a gap, a second search, twice as hard and on another potential, changed the easiest direction's value by 0.03 eV on average (2% of the mean value), and by over 0.1 eV in 4 of 32, and the other direction's by 0.02 eV on average (1% of the mean value), and by over 0.1 eV in 3 of 32. In tests, mostly of metals' grain boundaries, a new search in a cell of about twice the area changed the easiest direction's value by 0.15 eV on average (8% of the mean value), and by over 0.1 eV in 7 of 12, and the other direction's by 0.13 eV on average (6% of the mean value), and by over 0.1 eV in 3 of 11. One ordered boundary or interface at 0 K isn't a real one, which is more disordered and has many routes.", "lab_check": "This sort missed its lab check, of activation energies in metals. Differences between guests in one metal were off by 0.41 eV, or 148% of their measured size. Differences between metals' self-diffusion were off by 0.50 eV, or 54% of their measured size. Most guests' measurements are of the triple product, which includes segregation, and were compared with the route's top over the guest in the perfect crystal. The median of three of our higher-energy boundaries stood for a polycrystal. Each was taken in its easiest direction, though a real polycrystal needs the harder ones too.", "clean_boundary": {"method": "r²SCAN", "crystal": "hcp", "disorientation_deg": 31.92, "energy_J_m2": 1.965, "excess_volume_A": 0.3, "work_of_separation_J_m2": 5.08, "roomiest_hole_radius_A": 2.09, "roomiest_hole_radius_in_the_bulk_A": 1.89, "repeat_in_coincidence_cells": 1, "found_by": "A search of 1,665 trials on interatomic potentials, ranked by the learned PET-MAD, varied the grains' slide, the boundary's number of atoms and its repeat, at the crystal's composition. r²SCAN relaxed the lowest candidates, and this is the lowest of those that ended soundly, or the simplest that ties with it."}, "in_the_perfect_crystal": [{"defect": "Cu on a site", "searched": {"PET-MAD": {"starts": 5, "forms": 1}, "r²SCAN": {"forms": 1}}, "forms": [{"form": "A", "Cu": {"neighbours_A": {"Ru": [2.65, 2.65, 2.65, 2.65, 2.65, 2.65, 2.71, 2.71, 2.71, 2.71, 2.71, 2.71]}, "next_atom_beyond_those_A": 3.78, "Voronoi_volume_A3": 13.6, "from_the_nearest_Ru_site_A": 0.0, "Bader_charge_e": 0.07}, "over_the_lowest_form_eV": {"r²SCAN": 0.0}}], "lowest_form_over_the_lowest_state_of_Cu_here_eV": {"r²SCAN": 0.0, "PBEsol": 0.0, "RPBE": 0.0}}, {"defect": "Cu in place of Ru, with one Ru vacancy", "searched": {"PET-MAD": {"starts": 40, "forms": 9, "paths": 29}, "r²SCAN": {"forms": 6, "paths": 2, "further_tops_looked_at": 2}}, "forms": [{"form": "A", "Cu": {"neighbours_A": {"Ru": [2.62, 2.62, 2.65, 2.67, 2.67, 2.67, 2.67, 2.7, 2.7, 2.72, 2.72]}, "next_atom_beyond_those_A": 3.76, "Voronoi_volume_A3": 14.6, "from_the_nearest_Ru_site_A": 0.03, "Bader_charge_e": 0.06}, "emptiest_Ru_site_before_it_was_emptied": {"neighbours_A": {"Ru": [2.64, 2.64, 2.64, 2.64, 2.64, 2.64, 2.7, 2.7, 2.7, 2.7, 2.7, 2.7]}, "next_atom_beyond_those_A": 3.78, "Voronoi_volume_A3": 13.5}, "nearest_atom_to_that_site_now_A": 2.61, "Cu_to_that_A": 2.62, "over_the_lowest_form_eV": {"r²SCAN": 0.0}}, {"form": "B", "Cu": {"neighbours_A": {"Ru": [2.64, 2.64, 2.64, 2.64, 2.65, 2.65, 2.69, 2.7, 2.71, 2.72, 2.76]}, "next_atom_beyond_those_A": 3.75, "Voronoi_volume_A3": 14.6, "from_the_nearest_Ru_site_A": 0.02, "Bader_charge_e": 0.05}, "emptiest_Ru_site_before_it_was_emptied": {"neighbours_A": {"Ru": [2.64, 2.64, 2.64, 2.64, 2.64, 2.64, 2.7, 2.7, 2.7, 2.7, 2.7, 2.7]}, "next_atom_beyond_those_A": 3.78, "Voronoi_volume_A3": 13.5}, "nearest_atom_to_that_site_now_A": 2.61, "Cu_to_that_A": 2.69, "over_the_lowest_form_eV": {"r²SCAN": 0.03}}], "lowest_form_over_the_lowest_state_of_Cu_here_eV": {"r²SCAN": 2.62, "PBEsol": 2.83, "RPBE": 2.45}, "main_hops": [{"hop": 1, "between_forms": ["A", "A"], "atoms_that_move_A": [["Cu", 2.59]], "Cu_at_the_top": {"neighbours_A": {"Ru": [2.42, 2.42, 2.42, 2.42]}, "next_atom_beyond_those_A": 2.97, "Voronoi_volume_A3": 17.1, "Bader_charge_e": 0.15}, "top_over_its_two_ends_eV": {"r²SCAN": [1.29, 1.29]}, "top_over_the_lowest_form_eV": {"r²SCAN": 1.29}}, {"hop": 2, "between_forms": ["A", "B"], "atoms_that_move_A": [["Ru", 2.6]], "Ru_at_the_top": {"neighbours_A": {"Ru": [2.42, 2.45, 2.46], "Cu": [2.48]}, "next_atom_beyond_those_A": 2.92, "Voronoi_volume_A3": 17.2, "Bader_charge_e": 0.05}, "top_over_its_two_ends_eV": {"r²SCAN": [2.12, 2.09]}, "top_over_the_lowest_form_eV": {"r²SCAN": 2.12}}], "lowest_route_in_any_direction": {"hops_in_a_repeat": 6, "repeat_A": 4.26, "highest_hop": 2, "migration_barrier_eV": {"r²SCAN": 2.12, "PBEsol": 2.18, "RPBE": 1.98}}}, {"defect": "Cu as an interstitial, or on a site beside an interstitial Ru atom", "not_calculated": "The learned potential put this defect's forms, and any routes that it found, over 1 eV above another's."}], "at_the_boundary": [{"defect": "Cu on a site", "searched": {"PET-MAD": {"starts": 36, "forms": 20}, "r²SCAN": {"forms": 4}}, "forms": [{"form": "A", "Cu": {"height_A": 1.02, "neighbours_A": {"Ru": [2.4, 2.55, 2.56, 2.59, 2.59, 2.61, 2.64, 2.68, 2.71, 2.81]}, "next_atom_beyond_those_A": 3.4, "Voronoi_volume_A3": 13.9, "from_the_nearest_Ru_site_A": 0.11, "Bader_charge_e": 0.02}, "over_the_lowest_form_eV": {"r²SCAN": 0.0}}, {"form": "B", "Cu": {"height_A": 1.43, "neighbours_A": {"Ru": [2.39, 2.52, 2.56, 2.58, 2.58, 2.59, 2.6, 2.65, 2.68, 2.83]}, "next_atom_beyond_those_A": 3.59, "Voronoi_volume_A3": 13.5, "from_the_nearest_Ru_site_A": 0.1, "Bader_charge_e": 0.01}, "over_the_lowest_form_eV": {"r²SCAN": 0.08}}], "lowest_form_over_the_lowest_state_of_Cu_here_eV": {"r²SCAN": 0.0, "PBEsol": 0.0, "RPBE": 0.0}}, {"defect": "Cu in place of Ru, with one Ru vacancy", "searched": {"PET-MAD": {"starts": 292, "forms": 296, "paths": 647}, "r²SCAN": {"forms": 31, "paths": 18, "further_tops_looked_at": 15}}, "forms": [{"form": "A", "Cu": {"height_A": 0.66, "neighbours_A": {"Ru": [2.63, 2.65, 2.68, 2.68, 2.71, 2.73, 2.78, 2.79, 2.86, 2.98]}, "next_atom_beyond_those_A": 3.39, "Voronoi_volume_A3": 17.1, "from_the_nearest_Ru_site_A": 0.31, "Bader_charge_e": 0.11}, "emptiest_Ru_site_before_it_was_emptied": {"height_A": 1.34, "neighbours_A": {"Ru": [2.33, 2.57, 2.59, 2.59, 2.59, 2.6, 2.64, 2.67, 2.72, 2.83]}, "next_atom_beyond_those_A": 3.66, "Voronoi_volume_A3": 13.8}, "nearest_atom_to_that_site_now_A": 2.05, "Cu_to_that_A": 2.05, "over_the_lowest_form_eV": {"r²SCAN": 0.0}}, {"form": "B", "Cu": {"height_A": 0.64, "neighbours_A": {"Ru": [2.44, 2.52, 2.56, 2.59, 2.61, 2.62, 2.62, 2.72, 2.88]}, "next_atom_beyond_those_A": 3.42, "Voronoi_volume_A3": 14.8, "from_the_nearest_Ru_site_A": 0.1, "Bader_charge_e": -0.0}, "emptiest_Ru_site_before_it_was_emptied": {"height_A": 1.34, "neighbours_A": {"Ru": [2.33, 2.57, 2.59, 2.59, 2.59, 2.6, 2.64, 2.67, 2.72, 2.83]}, "next_atom_beyond_those_A": 3.66, "Voronoi_volume_A3": 13.8}, "nearest_atom_to_that_site_now_A": 2.05, "Cu_to_that_A": 2.63, "over_the_lowest_form_eV": {"r²SCAN": 0.09}}, {"form": "C", "Cu": {"height_A": 2.37, "neighbours_A": {"Ru": [2.56, 2.62, 2.63, 2.66, 2.67, 2.68, 2.7, 2.72, 2.73, 2.74]}, "next_atom_beyond_those_A": 3.43, "Voronoi_volume_A3": 15.2, "from_the_nearest_Ru_site_A": 0.05, "Bader_charge_e": 0.05}, "emptiest_Ru_site_before_it_was_emptied": {"height_A": 1.69, "neighbours_A": {"Ru": [2.47, 2.57, 2.58, 2.6, 2.6, 2.6, 2.61, 2.65, 2.67, 2.7, 2.91]}, "next_atom_beyond_those_A": 3.65, "Voronoi_volume_A3": 13.3}, "nearest_atom_to_that_site_now_A": 2.28, "Cu_to_that_A": 2.63, "over_the_lowest_form_eV": {"r²SCAN": 0.76}}, {"form": "D", "Cu": {"height_A": 1.75, "neighbours_A": {"Ru": [2.47, 2.53, 2.56, 2.58, 2.61, 2.62, 2.62, 2.64, 2.68, 2.97]}, "next_atom_beyond_those_A": 3.54, "Voronoi_volume_A3": 14.6, "from_the_nearest_Ru_site_A": 0.09, "Bader_charge_e": 0.01}, "emptiest_Ru_site_before_it_was_emptied": {"height_A": 2.41, "neighbours_A": {"Ru": [2.62, 2.63, 2.63, 2.65, 2.66, 2.67, 2.68, 2.68, 2.7, 2.71, 2.73]}, "next_atom_beyond_those_A": 3.67, "Voronoi_volume_A3": 14.3}, "nearest_atom_to_that_site_now_A": 2.57, "Cu_to_that_A": 2.6, "over_the_lowest_form_eV": {"r²SCAN": 1.19}}], "lowest_form_over_the_lowest_state_of_Cu_here_eV": {"r²SCAN": 1.39, "PBEsol": 1.53, "RPBE": 1.21}, "main_hops": [{"hop": 1, "between_forms": ["one that isn't listed", "one that isn't listed"], "atoms_that_move_A": [["Cu", 2.85]], "Cu_at_the_top": {"height_A": 1.31, "neighbours_A": {"Ru": [2.38, 2.43, 2.44, 2.51, 2.69, 2.81, 2.87]}, "next_atom_beyond_those_A": 3.02, "Voronoi_volume_A3": 16.7, "Bader_charge_e": 0.11}, "top_over_the_lowest_form_eV": {"r²SCAN": 1.64}}, {"hop": 2, "between_forms": ["D", "C"], "atoms_that_move_A": [["Cu", 2.56]], "Cu_at_the_top": {"height_A": 1.98, "neighbours_A": {"Ru": [2.43, 2.43, 2.45, 2.6]}, "next_atom_beyond_those_A": 2.86, "Voronoi_volume_A3": 17.1, "Bader_charge_e": 0.12}, "top_over_its_two_ends_eV": {"r²SCAN": [0.51, 0.94]}, "top_over_the_lowest_form_eV": {"r²SCAN": 1.7}}, {"hop": 3, "between_forms": ["one that isn't listed", "one that isn't listed"], "atoms_that_move_A": [["Ru", 2.23]], "Ru_at_the_top": {"height_A": 0.74, "neighbours_A": {"Ru": [2.55, 2.58, 2.59, 2.68, 2.79, 2.97, 3.12, 3.17]}, "next_atom_beyond_those_A": 3.22, "Voronoi_volume_A3": 18.5, "Bader_charge_e": 0.09, "moment_muB": 0.91}, "top_over_the_lowest_form_eV": {"r²SCAN": 1.71}}, {"hop": 4, "between_forms": ["one that isn't listed", "one that isn't listed"], "atoms_that_move_A": [["Ru", 2.71]], "Ru_at_the_top": {"height_A": 1.11, "neighbours_A": {"Ru": [2.29, 2.37, 2.39]}, "next_atom_beyond_those_A": 2.72, "Voronoi_volume_A3": 17.0, "Bader_charge_e": 0.06}, "top_over_the_lowest_form_eV": {"r²SCAN": 1.72}}], "lowest_route_along_[-12-1-3]": {"hops_in_a_repeat": 24, "repeat_A": {"[-12-1-3]": 1.43, "normal to [-12-1-3]": 6.17}, "highest_hop": 4, "migration_barrier_eV": {"r²SCAN": 1.72, "PBEsol": 1.79, "RPBE": 1.62}}, "lowest_route_along_the_normal_to_[-12-1-3]": {"hops_in_a_repeat": 24, "repeat_A": {"[-12-1-3]": 1.43, "normal to [-12-1-3]": 6.17}, "highest_hop": 4, "migration_barrier_eV": {"r²SCAN": 1.72, "PBEsol": 1.79, "RPBE": 1.62}}}, {"defect": "Cu as an interstitial, or on a site beside an interstitial Ru atom", "searched": {"PET-MAD": {"starts": 258, "forms": 91, "paths": 1212}, "r²SCAN": {"forms": 8, "paths": 9, "further_tops_looked_at": 13}}, "forms": [{"form": "A", "Cu": {"height_A": 0.44, "neighbours_A": {"Ru": [2.25, 2.3, 2.35, 2.39, 2.46, 2.48, 2.58, 2.62]}, "next_atom_beyond_those_A": 3.07, "Voronoi_volume_A3": 12.3, "from_the_nearest_Ru_site_A": 1.99, "Bader_charge_e": -0.0}, "over_the_lowest_form_eV": {"r²SCAN": 0.0}}, {"form": "B", "Cu": {"height_A": 0.0, "neighbours_A": {"Ru": [2.28, 2.3, 2.4, 2.4, 2.41, 2.43, 2.51, 2.74, 2.78]}, "next_atom_beyond_those_A": 3.47, "Voronoi_volume_A3": 12.1, "from_the_nearest_Ru_site_A": 1.86, "Bader_charge_e": -0.05}, "over_the_lowest_form_eV": {"r²SCAN": 0.1}}, {"form": "C", "Cu": {"height_A": 0.13, "neighbours_A": {"Ru": [2.3, 2.37, 2.41, 2.5, 2.51, 2.53, 2.62, 2.75, 2.77]}, "next_atom_beyond_those_A": 3.45, "Voronoi_volume_A3": 13.2, "from_the_nearest_Ru_site_A": 1.57, "Bader_charge_e": -0.02}, "host_atoms_well_off_their_sites": 1, "over_the_lowest_form_eV": {"r²SCAN": 0.15}}, {"form": "D", "Cu": {"height_A": 0.74, "neighbours_A": {"Ru": [2.35, 2.38, 2.48, 2.54, 2.58, 2.65, 2.66, 2.71, 2.75]}, "next_atom_beyond_those_A": 3.14, "Voronoi_volume_A3": 13.5, "from_the_nearest_Ru_site_A": 0.47, "Bader_charge_e": 0.05}, "Ru_atom_farthest_off_a_site": {"height_A": 0.34, "neighbours_A": {"Ru": [2.29, 2.38, 2.49, 2.5, 2.53, 2.55, 2.63], "Cu": [2.35]}, "next_atom_beyond_those_A": 2.97, "Voronoi_volume_A3": 12.8, "from_the_nearest_Ru_site_A": 1.89}, "Cu_to_that_A": 2.35, "host_atoms_well_off_their_sites": 1, "over_the_lowest_form_eV": {"r²SCAN": 0.67}}, {"form": "E", "Cu": {"height_A": 0.14, "neighbours_A": {"Ru": [2.3, 2.3, 2.36, 2.4, 2.42, 2.48, 2.51, 2.67]}, "next_atom_beyond_those_A": 3.1, "Voronoi_volume_A3": 12.5, "from_the_nearest_Ru_site_A": 1.93, "Bader_charge_e": -0.04}, "host_atoms_well_off_their_sites": 1, "over_the_lowest_form_eV": {"r²SCAN": 1.61}}], "lowest_form_over_the_lowest_state_of_Cu_here_eV": {"r²SCAN": 1.2, "PBEsol": 1.16, "RPBE": 1.15}, "main_hops": [{"hop": 1, "between_forms": ["A", "C"], "atoms_that_move_A": [["Cu", 3.64], ["Ru", 0.98], ["Ru", 0.82]], "Cu_at_the_top": {"height_A": 0.2, "neighbours_A": {"Ru": [2.26, 2.32, 2.35, 2.52, 2.61, 2.7, 2.71, 2.92, 2.94]}, "next_atom_beyond_those_A": 3.35, "Voronoi_volume_A3": 14.0, "Bader_charge_e": 0.02}, "top_over_its_two_ends_eV": {"r²SCAN": [1.24, 1.09]}, "top_over_the_lowest_form_eV": {"r²SCAN": 1.24}}, {"hop": 2, "between_forms": ["D", "E"], "atoms_that_move_A": [["Cu", 2.21]], "Cu_at_the_top": {"height_A": 0.36, "neighbours_A": {"Ru": [2.27, 2.33, 2.33, 2.37, 2.4]}, "next_atom_beyond_those_A": 2.88, "Voronoi_volume_A3": 14.0, "Bader_charge_e": 0.05}, "top_over_its_two_ends_eV": {"r²SCAN": [1.18, 0.24]}, "top_over_the_lowest_form_eV": {"r²SCAN": 1.85}}], "lowest_route_along_[-12-1-3]": {"hops_in_a_repeat": 3, "repeat_A": {"[-12-1-3]": 5.05, "normal to [-12-1-3]": 0.0}, "highest_hop": 1, "migration_barrier_eV": {"r²SCAN": 1.24, "PBEsol": 1.43, "RPBE": 1.16}}, "lowest_route_along_the_normal_to_[-12-1-3]": {"hops_in_a_repeat": 6, "repeat_A": {"[-12-1-3]": 3.62, "normal to [-12-1-3]": 6.17}, "highest_hop": 2, "migration_barrier_eV": {"r²SCAN": 1.85, "PBEsol": 1.98, "RPBE": 1.69}}}], "result": {"in the perfect crystal": {"carried_in_r²SCAN_by": "Cu in place of Ru, with one Ru vacancy", "activation_energy_eV": {"r²SCAN": 4.74, "PBEsol": 5.02, "RPBE": 4.43}}, "along [-12-1-3]": {"carried_in_r²SCAN_by": "Cu as an interstitial, or on a site beside an interstitial Ru atom", "activation_energy_eV": {"r²SCAN": 2.44, "PBEsol": 2.59, "RPBE": 2.31}}, "along the normal to [-12-1-3]": {"carried_in_r²SCAN_by": "Cu as an interstitial, or on a site beside an interstitial Ru atom", "activation_energy_eV": {"r²SCAN": 3.05, "PBEsol": 3.14, "RPBE": 2.83}}, "easiest_top_over_the_lowest_state_in_the_perfect_crystal_eV": {"r²SCAN": 1.74, "PBEsol": 1.85, "RPBE": 1.67}, "easiest_direction_less_the_perfect_crystal_eV": {"r²SCAN": -2.3, "PBEsol": -2.43, "RPBE": -2.12}, "with_the_segregation_energy_counted": {"about": "That difference plus the segregation energy is the change in the activation energy of the flux of Cu, while it's dilute and in equilibrium with the perfect crystal. A strongly bound one soon fills its sites, and then gains less.", "easiest_direction_less_the_perfect_crystal_eV": {"r²SCAN": -3.0, "PBEsol": -3.17, "RPBE": -2.76}, "agreement": "The methods agree on the sign. In r²SCAN, PBEsol and RPBE that flux has a lower activation energy along the boundary. They span 0.41 eV, or 13% of the largest."}, "log10_rates": {"about": "The common logarithm of (kT/h) exp(−E/kT), per second, with that activation energy as E. The prefactor is assumed, and entropies and correlation are left out, so it may be off by a few powers of ten.", "at_100_C": {"easiest direction": {"r²SCAN": -20.1, "PBEsol": -22.1, "RPBE": -18.3, "spread": 3.8}, "perfect crystal": {"r²SCAN": -51.1, "PBEsol": -54.9, "RPBE": -46.9, "spread": 8.0}}, "at_400_C": {"easiest direction": {"r²SCAN": -5.1, "PBEsol": -6.2, "RPBE": -4.1, "spread": 2.1}, "perfect crystal": {"r²SCAN": -22.3, "PBEsol": -24.4, "RPBE": -20.0, "spread": 4.4}}}}, "structures": {"of": "Cu as an interstitial, or on a site beside an interstitial Ru atom, at the boundary, relaxed in r²SCAN", "cell_A": [[8.6692, 6.1701, 0.0], [-6.474, 6.1701, 0.0], [0.0, 0.0, 24.8674]], "boundary_at_z_A": 12.43, "symbols": "Ru Ru Ru Ru Ru Ru Ru Ru Ru Ru Ru Ru Ru Ru Ru Ru Ru Ru Ru Ru Ru Ru Ru Ru Ru Ru Ru Ru Ru Ru Ru Ru Ru Ru Ru Ru Ru Ru Ru Ru Ru Ru Ru Ru Ru Ru Ru Ru Ru Ru Ru Ru Ru Ru Ru Ru Ru Ru Ru Ru Ru Ru Ru Ru Ru Ru Ru Ru Ru Ru Ru Ru Ru Ru Ru Ru Ru Ru Ru Ru Ru Ru Ru Ru Ru Ru Ru Ru Ru Ru Ru Ru Ru Ru Ru Ru Ru Ru Ru Ru Ru Ru Ru Ru Ru Ru Ru Ru Ru Ru Ru Ru Ru Ru Ru Ru Ru Ru Ru Ru Ru Ru Ru Ru Ru Ru Ru Ru Ru Ru Ru Ru Ru Ru Ru Ru Ru Ru Ru Ru Ru Ru Ru Ru Ru Ru Ru Ru Ru Ru Ru Ru Ru Ru Ru Ru Ru Ru Ru Ru Ru Ru Ru Ru Ru Ru Ru Ru Cu", "lowest_form_A": [[4.06, 0.1, 0.57], [3.13, 2.56, 0.91], [-0.53, 4.72, 1.59], [0.55, 2.3, 1.69], [1.62, 5.29, 23.46], [2.69, 2.96, 23.52], [0.23, 3.25, 24.3], [1.37, 0.72, 24.65], [2.63, 6.27, 0.57], [1.7, 8.73, 0.91], [-1.96, 10.88, 1.59], [-0.88, 8.47, 1.69], [0.19, 11.46, 23.46], [1.26, 9.12, 23.52], [-1.19, 9.42, 24.3], [-0.06, 6.89, 24.65], [7.68, 6.27, 0.57], [6.75, 8.73, 0.91], [3.09, 10.88, 1.59], [4.17, 8.47, 1.69], [5.24, 11.46, 23.46], [6.31, 9.12, 23.52], [3.86, 9.42, 24.3], [4.99, 6.89, 24.65], [2.04, 4.41, 2.39], [2.36, 0.62, 2.5], [4.89, 0.36, 3.25], [3.81, 2.76, 3.47], [1.29, 2.46, 4.15], [0.2, 4.86, 4.24], [2.72, 4.58, 4.98], [3.08, 0.8, 5.12], [0.56, 0.51, 5.84], [-0.51, 2.93, 6.01], [2.02, 2.62, 6.72], [0.94, 5.03, 6.85], [3.47, 4.75, 7.6], [3.83, 0.98, 7.73], [1.31, 0.69, 8.45], [0.22, 3.1, 8.59], [2.77, 2.79, 9.27], [1.66, 5.15, 9.46], [-0.89, 4.91, 10.25], [4.54, 1.12, 10.35], [2.02, 0.9, 11.02], [0.97, 3.24, 11.08], [3.43, 2.94, 11.85], [2.22, 5.46, 12.19], [-0.53, 5.85, 12.94], [0.52, 3.56, 13.36], [4.13, 1.46, 14.03], [3.02, 3.86, 14.14], [1.58, 1.74, 14.87], [1.24, 5.53, 14.97], [-1.29, 5.8, 15.69], [-0.2, 3.41, 15.93], [2.31, 3.71, 16.62], [3.41, 1.3, 16.72], [0.89, 1.59, 17.45], [0.52, 5.37, 17.6], [3.06, 5.66, 18.32], [4.13, 3.25, 18.49], [1.6, 3.55, 19.19], [2.69, 1.13, 19.33], [0.17, 1.42, 20.08], [-0.2, 5.19, 20.21], [2.33, 5.49, 20.93], [3.42, 3.07, 21.05], [0.87, 3.37, 21.73], [2.01, 0.99, 21.98], [4.54, 1.27, 22.72], [-0.89, 5.06, 22.81], [0.61, 10.58, 2.39], [0.94, 6.79, 2.5], [3.47, 6.53, 3.25], [2.39, 8.93, 3.47], [-0.14, 8.63, 4.15], [-1.23, 11.04, 4.25], [1.3, 10.75, 4.98], [1.66, 6.97, 5.12], [-0.87, 6.68, 5.83], [-1.94, 9.1, 6.0], [0.59, 8.79, 6.71], [-0.48, 11.21, 6.86], [2.04, 10.93, 7.6], [2.41, 7.15, 7.73], [-0.14, 6.85, 8.42], [-1.21, 9.27, 8.59], [1.35, 8.97, 9.25], [0.21, 11.36, 9.51], [-2.32, 11.07, 10.25], [3.13, 7.28, 10.3], [0.62, 6.98, 10.83], [-0.46, 9.43, 11.06], [2.18, 9.2, 11.75], [0.82, 11.63, 12.21], [-1.89, 12.29, 12.98], [-1.03, 9.89, 13.39], [2.72, 7.62, 14.1], [1.61, 10.03, 14.12], [0.1, 7.94, 15.1], [-0.19, 11.74, 14.96], [-2.72, 11.98, 15.73], [-1.66, 9.59, 15.96], [0.89, 9.87, 16.62], [2.0, 7.46, 16.76], [-0.55, 7.77, 17.53], [-0.89, 11.54, 17.59], [1.64, 11.84, 18.32], [2.71, 9.41, 18.48], [0.18, 9.72, 19.19], [1.27, 7.3, 19.36], [-1.26, 7.58, 20.11], [-1.63, 11.37, 20.21], [0.91, 11.66, 20.93], [2.0, 9.24, 21.05], [-0.56, 9.54, 21.73], [0.58, 7.16, 21.99], [3.12, 7.44, 22.71], [-2.32, 11.23, 22.81], [5.66, 10.58, 2.39], [5.98, 6.79, 2.5], [8.52, 6.53, 3.25], [7.43, 8.93, 3.47], [4.91, 8.63, 4.15], [3.82, 11.04, 4.25], [6.34, 10.75, 4.98], [6.7, 6.97, 5.12], [4.18, 6.68, 5.84], [3.11, 9.11, 6.0], [5.64, 8.79, 6.72], [4.56, 11.21, 6.86], [7.08, 10.92, 7.6], [7.46, 7.15, 7.74], [4.93, 6.86, 8.46], [3.84, 9.27, 8.58], [6.4, 8.97, 9.25], [5.27, 11.37, 9.5], [2.73, 11.11, 10.21], [8.16, 7.3, 10.33], [5.65, 7.08, 11.02], [4.64, 9.42, 11.05], [7.06, 9.1, 11.84], [5.8, 11.59, 12.2], [3.17, 12.24, 13.0], [4.1, 9.78, 13.37], [7.76, 7.61, 14.05], [6.67, 10.01, 14.12], [5.19, 7.94, 14.86], [4.86, 11.71, 14.96], [2.33, 11.96, 15.72], [3.42, 9.58, 15.92], [5.94, 9.87, 16.61], [7.04, 7.47, 16.71], [4.52, 7.77, 17.45], [4.15, 11.54, 17.59], [6.67, 11.82, 18.31], [7.76, 9.41, 18.47], [5.23, 9.72, 19.18], [6.32, 7.3, 19.34], [3.79, 7.59, 20.08], [3.42, 11.37, 20.21], [5.95, 11.66, 20.93], [7.04, 9.24, 21.04], [4.49, 9.54, 21.73], [5.63, 7.16, 21.98], [8.16, 7.44, 22.71], [2.73, 11.23, 22.81], [0.48, 8.02, 12.88]], "top_of_the_easiest_route_A": [[4.06, 0.1, 0.57], [3.13, 2.56, 0.91], [-0.53, 4.72, 1.59], [0.55, 2.3, 1.69], [1.62, 5.29, 23.46], [2.69, 2.96, 23.52], [0.23, 3.25, 24.3], [1.37, 0.72, 24.65], [2.63, 6.27, 0.57], [1.7, 8.73, 0.91], [-1.96, 10.88, 1.59], [-0.88, 8.47, 1.69], [0.19, 11.46, 23.46], [1.26, 9.12, 23.52], [-1.19, 9.42, 24.3], [-0.06, 6.89, 24.65], [7.68, 6.27, 0.57], [6.75, 8.73, 0.91], [3.09, 10.88, 1.59], [4.17, 8.47, 1.69], [5.24, 11.46, 23.46], [6.31, 9.12, 23.52], [3.86, 9.42, 24.3], [4.99, 6.89, 24.65], [2.03, 4.41, 2.39], [2.35, 0.62, 2.5], [4.88, 0.36, 3.24], [3.79, 2.75, 3.46], [1.27, 2.45, 4.14], [0.18, 4.85, 4.23], [2.7, 4.57, 4.97], [3.06, 0.79, 5.12], [0.53, 0.5, 5.83], [-0.54, 2.92, 6.0], [1.98, 2.62, 6.7], [0.89, 5.02, 6.85], [3.42, 4.73, 7.59], [3.8, 0.96, 7.72], [1.27, 0.7, 8.43], [0.16, 3.07, 8.58], [2.7, 2.77, 9.27], [1.57, 5.14, 9.48], [-0.93, 4.89, 10.25], [4.47, 1.09, 10.34], [1.94, 0.85, 11.01], [0.9, 3.2, 11.07], [3.33, 2.9, 11.89], [2.19, 5.4, 12.17], [-0.42, 6.07, 13.03], [0.52, 3.62, 13.38], [4.18, 1.49, 14.05], [3.1, 3.92, 14.13], [1.63, 1.78, 14.88], [1.27, 5.58, 14.98], [-1.24, 5.84, 15.72], [-0.16, 3.45, 15.96], [2.37, 3.72, 16.61], [3.46, 1.32, 16.72], [0.94, 1.62, 17.47], [0.57, 5.39, 17.61], [3.09, 5.66, 18.36], [4.17, 3.25, 18.49], [1.64, 3.56, 19.2], [2.72, 1.15, 19.34], [0.19, 1.43, 20.09], [-0.18, 5.21, 20.23], [2.35, 5.5, 20.95], [3.44, 3.08, 21.05], [0.88, 3.38, 21.73], [2.02, 1.0, 21.98], [4.55, 1.28, 22.72], [-0.89, 5.06, 22.82], [0.6, 10.58, 2.38], [0.92, 6.79, 2.5], [3.46, 6.52, 3.24], [2.37, 8.92, 3.46], [-0.16, 8.62, 4.14], [-1.25, 11.02, 4.23], [1.27, 10.74, 4.95], [1.63, 6.96, 5.1], [-0.9, 6.67, 5.83], [-1.97, 9.09, 5.99], [0.56, 8.78, 6.71], [-0.52, 11.19, 6.86], [2.0, 10.9, 7.55], [2.36, 7.13, 7.68], [-0.17, 6.84, 8.44], [-1.27, 9.25, 8.54], [1.27, 8.94, 9.24], [0.16, 11.32, 9.49], [-2.37, 11.03, 10.22], [3.07, 7.21, 10.13], [0.52, 7.0, 10.96], [-0.64, 9.34, 11.05], [1.6, 10.12, 11.69], [0.53, 12.13, 12.52], [-1.98, 12.27, 13.13], [-0.88, 9.86, 13.34], [2.8, 7.63, 14.43], [1.7, 10.08, 14.17], [0.18, 7.96, 14.87], [-0.16, 11.74, 15.05], [-2.66, 11.96, 15.82], [-1.58, 9.6, 15.93], [0.93, 9.9, 16.64], [2.0, 7.48, 16.82], [-0.51, 7.79, 17.47], [-0.86, 11.55, 17.65], [1.67, 11.85, 18.33], [2.74, 9.43, 18.5], [0.21, 9.73, 19.2], [1.28, 7.31, 19.37], [-1.24, 7.6, 20.09], [-1.61, 11.37, 20.23], [0.93, 11.67, 20.94], [2.01, 9.25, 21.06], [-0.54, 9.55, 21.74], [0.59, 7.16, 21.99], [3.12, 7.45, 22.72], [-2.31, 11.23, 22.82], [5.65, 10.58, 2.39], [5.97, 6.79, 2.5], [8.5, 6.52, 3.24], [7.42, 8.92, 3.46], [4.89, 8.62, 4.14], [3.8, 11.03, 4.23], [6.32, 10.74, 4.97], [6.68, 6.96, 5.11], [4.16, 6.66, 5.82], [3.08, 9.08, 5.98], [5.61, 8.78, 6.7], [4.53, 11.2, 6.84], [7.05, 10.9, 7.6], [7.41, 7.14, 7.73], [4.9, 6.82, 8.4], [3.8, 9.21, 8.53], [6.32, 8.96, 9.28], [5.26, 11.35, 9.48], [2.81, 11.1, 9.98], [8.08, 7.27, 10.31], [5.51, 7.09, 10.96], [4.46, 9.41, 11.08], [6.98, 9.07, 11.87], [5.86, 11.63, 12.22], [3.2, 12.2, 13.05], [4.14, 9.77, 13.37], [7.83, 7.69, 14.14], [6.72, 10.06, 14.14], [5.28, 7.95, 14.92], [4.91, 11.74, 14.97], [2.38, 12.0, 15.74], [3.47, 9.61, 15.97], [5.98, 9.92, 16.63], [7.09, 7.51, 16.75], [4.56, 7.78, 17.48], [4.19, 11.57, 17.62], [6.72, 11.85, 18.32], [7.79, 9.43, 18.49], [5.26, 9.74, 19.2], [6.34, 7.32, 19.36], [3.81, 7.59, 20.1], [3.44, 11.38, 20.23], [5.97, 11.67, 20.93], [7.06, 9.25, 21.06], [4.51, 9.55, 21.74], [5.64, 7.16, 21.99], [8.17, 7.45, 22.72], [2.74, 11.23, 22.82], [2.46, 8.0, 12.23]]}, "run_times": ["search for forms and paths on the learned potential PET-MAD, 23 runs (95 to 169 atoms): 2 to 3,589 s each on 8 vCPUs (AMD EPYC, Intel Xeon).", "search for forms and paths on the learned potential PET-MAD, 2 runs (167 to 169 atoms): 3,452 to 9,579 s each on 16 vCPUs (AMD EPYC).", "r²SCAN relaxations of forms, paths and saddles in the DFT code, 78 runs (167 to 169 atoms): 306 to 4,449 s each on 16 vCPUs (AMD EPYC, Intel Xeon).", "r²SCAN single point, with a search for lower electronic states, in the DFT code, 18 runs (167 to 169 atoms): 58 to 80 s each on one H200.", "PBEsol stresses of the perfect crystal, for its lattice, in the DFT code (2 atoms): 13 s on 16 vCPUs (AMD EPYC).", "PBEsol single point, with a search for lower electronic states, in the DFT code, 8 runs (167 to 169 atoms): 26 to 38 s each on one H200.", "RPBE stresses of the perfect crystal, for its lattice, in the DFT code (2 atoms): 13 s on 16 vCPUs (AMD EPYC).", "RPBE single point, with a search for lower electronic states, in the DFT code, 8 runs (167 to 169 atoms): 26 to 32 s each on one H200.", "r²SCAN relaxations of forms, paths and saddles in the DFT code, 6 runs (95 to 96 atoms): 133 to 726 s each on 8 vCPUs (AMD EPYC).", "r²SCAN single point, with a search for lower electronic states, in the DFT code, 6 runs (95 to 96 atoms): 554 to 676 s each on 8 vCPUs (AMD EPYC).", "PBEsol single point, with a search for lower electronic states, in the DFT code, 5 runs (95 to 96 atoms): 238 to 297 s each on 8 vCPUs (AMD EPYC).", "RPBE single point, with a search for lower electronic states, in the DFT code, 5 runs (95 to 96 atoms): 251 to 352 s each on 8 vCPUs (AMD EPYC)."]}